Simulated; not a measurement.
{"material": "Pnma Sb₂Se₃(101) on P-43m Cu₃TaS₄(110)", "family": "junctions of semiconductors and insulators", "design": {"substrate": "Cu3TaS4", "film": "Sb2Se3", "fit": 1}, "method": "One abrupt interface between two stoichiometric slabs in vacuum, at 0 K, with the film strained to the substrate. Indices are on the axes of each space group's standard setting. Each crystal was relaxed beforehand in r²SCAN+rVV10 in VASP. The learned potential PET-MAD ranked its faces and endings, and with D3 chose the arrangement, and but for magnetic metals and some other magnets set the film's thinning and inner displacements and each slab's far face, which DFT holds as they are. r²SCAN+rVV10 in our DFT code (PAW, 480 eV, dipole correction) relaxed up to 6 Å on each side of the interface, and the same atoms of each slab alone, for up to three pairs of endings. The values are those of the pair with the highest work of separation less the cost of its two cuts, which is the potential's less what the bare slabs gain in DFT. Band edges are those of the unstrained bulk crystals in HSE06, plus any spin–orbit shift from r²SCAN in VASP, lined up by the atoms' potentials in each slab's middle, and followed to the interface along any field there.", "check_against_measurements": {"summary": "The valence offsets were compared with published measurements on 103 pairs, whatever face was measured, and the conduction offsets on 40, many of them derived from measured gaps. They were 0.91 and 0.93 eV off (root mean square). Half of the valence offsets were within 0.38 eV, but 19 missed by over 1 eV, and the worst by 3.9 eV. Sorted afterwards, those with a face that is said to be made neutral by a partly filled plane, or with a warning of a field, did no better than predicting no change, and those with a gap of over 6 eV were about 1.2 eV off. The work and the dipole are unchecked. About a fifth of the library was added after this comparison: most of its magnets, ordered alloys and semimetals, every crystal of over 24 atoms, and those with Pr, Nd or a noble gas.", "properties": {"valence offset": {"bar": "missed, with a mean error in a change of 0.92 eV, against a bar of 0.35 and 1.76 for predicting no change", "least_change_taken_as_resolved": "0.95 eV"}, "conduction offset": {"bar": "missed, with a mean error in a change of 0.70 eV, against a bar of 0.35 and 1.42 for predicting no change", "least_change_taken_as_resolved": "0.95 eV"}}}, "warnings": ["Nothing tests how far the two crystals would react in time, or whether this interface could be grown. Other faces, endings or oxygen contents can give very different values."], "caution": "Some of these results are doubtful; see the notes after them.", "substrate": {"formula": "Cu3TaS4", "space_group": "P-43m", "lattice_lengths_A": [5.448, 5.448, 5.448], "face": "(110)", "cells_in_the_ending": 1, "outer_planes_before_relaxing": "CuS, CuTaS₂ at 1.9 Å (the cut goes through a plane of Cu₂S₂, and leaves it partly filled, with CuS)", "on_the_relaxed_bare_face": "each element's outermost atom lies at a depth of 0.0 Å for S, 0.4 Å for Cu and 1.8 Å for Ta", "hse06_gap_eV": 2.85, "r2scan_rvv10_gap_without_spin_orbit_coupling_eV": 2.06, "spin_orbit_coupling_included": true, "bare_ionisation_energy_eV": 5.61, "bare_electron_affinity_eV": 2.76}, "film": {"formula": "Sb2Se3", "space_group": "Pnma", "lattice_lengths_A": [11.993, 3.991, 11.636], "face": "(101)", "cells_in_the_ending": 1, "outer_planes_before_relaxing": "Se, Se at 1.4 Å, Sb at 1.8 Å, SbSe at 2.2 Å", "on_the_relaxed_bare_face": "each element's outermost atom lies at a depth of 0.0 Å for Se and 1.7 Å for Sb", "note": "The lattice lengths are the unstrained crystal's, and the bare levels the strained film's.", "hse06_gap_eV": 1.34, "r2scan_rvv10_gap_without_spin_orbit_coupling_eV": 1.12, "spin_orbit_coupling_included": true, "bare_ionisation_energy_eV": 5.8, "bare_electron_affinity_eV": 4.46}, "fit": "2 cells of Sb₂Se₃(101) on 3 of Cu₃TaS₄(110), with [010] along [1-10], in 125.9 Å² and 240 atoms; the film is strained by −2.2% and −3.5% in the plane and +2.3% along its normal", "values": {"valence_offset_eV": -0.29, "conduction_offset_eV": -1.79, "work_of_separation_J_per_m2": 0.49, "shortest_distance_across_A": 2.31, "interface_dipole_eV": -0.1, "alignment": "staggered (type II), with the lower conduction edge in Sb₂Se₃ and the higher valence edge in Cu₃TaS₄"}, "standard_errors": {}, "definitions": {"valence_offset_eV": "The film's valence edge less the substrate's.", "conduction_offset_eV": "The film's conduction edge less the substrate's.", "work_of_separation_J_per_m2": "The energy to part the interface into two relaxed slabs, with the film still strained.", "shortest_distance_across_A": "The shortest distance between an atom of the substrate and one of the film.", "interface_dipole_eV": "How far joining raises the film's levels against the substrate's, from where a common vacuum level puts them."}, "search": ["the learned potential PET-MAD, with D3's dispersion, relaxed 32 placings, and has a work of separation of 0.51 J/m² for this one", "Cu₃TaS₄ ends, before relaxing and in one cell of its face, in CuS, CuTaS₂ at 1.9 Å (the cut goes through a plane of Cu₂S₂, and leaves it partly filled, with CuS)", "Sb₂Se₃ ends, before relaxing and in one cell of its face, in Se, Se at 1.4 Å, Sb at 1.8 Å, SbSe at 2.2 Å"], "other_endings": [], "bonding": "shortest distance across 2.31 Å (Se–Cu, the film's atom first); contacts within 1.17 times their covalent radii and 0.7 Å of both atoms' shortest: Se–Cu 3.2 per nm² at 2.31–2.93 Å", "structure": {"cell_A": [[0.0, 7.705, 0.0], [-16.344, 0.0, 0.0], [0.0, 0.0, 60.48]], "symbols": "Cu S Cu Ta S S S Cu Cu S Cu Ta S S S Cu Cu S Cu Ta S S S Cu Cu S Cu Ta S S S Cu Cu S Cu Ta S S S Cu Cu S Cu Ta S S S Cu Cu S Cu Ta S S S Cu Cu S Cu Ta S S S Cu Cu S Cu Ta S S S Cu Cu S Cu Ta S S S Cu Cu S Cu Ta S S S Cu Cu S Cu Ta S S S Cu Cu S Cu Ta S S S Cu Cu S Cu Ta S S S Cu Cu S Cu Ta S S S Cu Se Se Sb Se Sb Sb Se Sb Se Se Se Se Sb Se Sb Sb Se Sb Se Se Se Se Sb Se Sb Sb Se Sb Se Se Se Se Sb Se Sb Sb Se Sb Se Se Se Se Sb Se Sb Sb Se Sb Se Se Se Se Sb Se Sb Sb Se Sb Se Se Se Se Sb Se Sb Sb Se Sb Se Se Se Se Sb Se Sb Sb Se Sb Se Se Se Se Sb Se Sb Sb Se Sb Se Se Se Se Sb Se Sb Sb Se Sb Se Se Se Se Sb Se Sb Sb Se Sb Se Se Se Se Sb Se Sb Sb Se Sb Se Se", "substrate_atoms": 120, "positions_from_the_learned_potential_A": [[-7.93, 6.0, 7.65], [-6.72, 4.21, 7.2], [-10.88, 3.92, 9.11], [-8.16, 3.85, 9.02], [-9.49, 5.8, 9.2], [-9.53, 2.04, 9.06], [-6.86, 3.8, 10.93], [-8.24, 1.92, 10.98], [-8.12, 5.72, 11.05], [-6.84, 7.7, 11.05], [-10.9, 0.0, 12.93], [-8.17, 0.0, 12.93], [-9.51, 1.89, 12.93], [-9.51, 5.82, 12.93], [-6.84, 0.0, 14.82], [-8.17, 5.78, 14.86], [-8.17, 1.93, 14.86], [-6.84, 3.85, 14.9], [-10.9, 3.85, 16.78], [-8.17, 3.85, 16.78], [-9.51, 5.74, 16.78], [-9.51, 1.97, 16.78], [-6.84, 3.85, 18.67], [-8.17, 1.93, 18.71], [-8.17, 5.78, 18.71], [-6.84, 0.0, 18.75], [-10.9, 0.0, 20.64], [-8.17, 0.0, 20.64], [-9.51, 1.89, 20.64], [-9.51, 5.82, 20.64], [-6.86, 0.03, 22.52], [-8.18, 5.81, 22.58], [-8.28, 1.92, 22.59], [-6.92, 3.87, 22.51], [-10.85, 4.03, 24.61], [-8.1, 3.86, 24.5], [-9.37, 5.83, 24.59], [-9.53, 2.08, 24.53], [-6.55, 3.99, 26.16], [-8.01, 5.71, 26.37], [-2.48, 6.0, 7.65], [-1.28, 4.21, 7.2], [-5.43, 3.92, 9.11], [-2.71, 3.85, 9.02], [-4.05, 5.8, 9.2], [-4.08, 2.04, 9.06], [-1.41, 3.8, 10.93], [-2.8, 1.92, 10.98], [-2.67, 5.72, 11.05], [-1.39, 7.7, 11.05], [-5.45, 0.0, 12.93], [-2.72, 0.0, 12.93], [-4.06, 1.89, 12.93], [-4.06, 5.82, 12.93], [-1.39, 0.0, 14.82], [-2.72, 5.78, 14.86], [-2.72, 1.93, 14.86], [-1.39, 3.85, 14.9], [-5.45, 3.85, 16.78], [-2.72, 3.85, 16.78], [-4.06, 5.74, 16.78], [-4.06, 1.97, 16.78], [-1.39, 3.85, 18.67], [-2.72, 1.93, 18.71], [-2.72, 5.78, 18.71], [-1.39, 0.0, 18.75], [-5.45, 0.0, 20.64], [-2.72, 0.0, 20.64], [-4.06, 1.89, 20.64], [-4.06, 5.82, 20.64], [-1.38, 0.0, 22.51], [-2.65, 5.75, 22.53], [-2.71, 1.93, 22.49], [-1.37, 3.81, 22.56], [-5.38, 3.98, 24.19], [-2.7, 3.77, 24.44], [-3.87, 5.75, 24.49], [-4.14, 2.02, 24.27], [-1.32, 3.69, 26.29], [-2.57, 5.5, 26.58], [-13.37, 6.0, 7.65], [-12.17, 4.21, 7.2], [-16.33, 3.92, 9.11], [-13.6, 3.85, 9.02], [-14.94, 5.8, 9.2], [-14.98, 2.04, 9.06], [-12.31, 3.8, 10.93], [-13.69, 1.92, 10.98], [-13.57, 5.72, 11.05], [-12.29, 7.7, 11.05], [0.0, 0.0, 12.93], [-13.62, 0.0, 12.93], [-14.95, 1.89, 12.93], [-14.95, 5.82, 12.93], [-12.29, 0.0, 14.82], [-13.62, 5.78, 14.86], [-13.62, 1.93, 14.86], [-12.29, 3.85, 14.9], [0.0, 3.85, 16.78], [-13.62, 3.85, 16.78], [-14.95, 5.74, 16.78], [-14.95, 1.97, 16.78], [-12.29, 3.85, 18.67], [-13.62, 1.93, 18.71], [-13.62, 5.78, 18.71], [-12.29, 0.0, 18.75], [0.0, 0.0, 20.64], [-13.62, 0.0, 20.64], [-14.95, 1.89, 20.64], [-14.95, 5.82, 20.64], [-12.3, 0.0, 22.52], [-13.64, 5.75, 22.58], [-13.61, 1.97, 22.58], [-12.27, 3.89, 22.73], [-16.29, 3.72, 24.34], [-13.58, 3.87, 24.64], [-15.02, 5.68, 24.46], [-14.85, 1.96, 24.53], [-12.22, 4.26, 26.47], [-14.0, 5.75, 26.55], [-6.62, 6.18, 53.28], [-3.51, 0.41, 51.94], [-6.14, 0.4, 51.57], [-0.09, 0.39, 51.63], [-14.73, 6.17, 51.06], [-2.75, 6.18, 50.07], [-12.32, 0.4, 50.02], [-10.18, 6.18, 49.39], [-5.13, 6.19, 49.08], [-8.37, 0.4, 48.59], [-15.23, 6.17, 48.47], [-2.09, 0.41, 47.84], [-13.36, 0.39, 47.66], [-11.2, 6.17, 47.0], [-4.54, 0.39, 46.98], [-8.94, 0.4, 45.97], [-7.13, 6.18, 45.74], [-1.24, 6.19, 45.44], [-3.88, 6.19, 45.08], [-14.46, 6.18, 44.89], [-1.18, 0.41, 43.59], [-11.76, 0.4, 43.41], [-14.4, 0.4, 43.04], [-8.52, 0.41, 42.75], [-6.7, 6.19, 42.51], [-11.09, 6.21, 41.51], [-4.43, 0.43, 41.48], [-2.28, 6.21, 40.87], [-13.54, 6.19, 40.63], [-0.46, 0.42, 40.06], [-7.25, 6.17, 39.88], [-10.51, 0.41, 39.31], [-5.43, 0.39, 39.07], [-3.28, 6.17, 38.46], [-12.96, 0.39, 38.43], [-1.02, 0.4, 37.43], [-15.55, 6.18, 37.19], [-9.66, 6.19, 36.9], [-12.3, 6.19, 36.53], [-6.53, 6.18, 36.35], [-9.6, 0.41, 35.05], [-3.83, 0.4, 34.86], [-6.47, 0.4, 34.5], [-0.59, 0.41, 34.2], [-15.12, 6.19, 33.97], [-3.17, 6.21, 32.96], [-12.93, 0.42, 33.01], [-10.88, 6.18, 32.36], [-5.53, 6.14, 31.93], [-9.03, 0.4, 31.55], [-15.79, 6.24, 31.3], [-2.54, 0.39, 30.75], [-13.9, 0.4, 30.45], [-11.85, 6.17, 29.92], [-5.01, 0.47, 29.9], [-9.6, 0.47, 29.0], [-7.75, 6.29, 28.59], [-0.43, 6.17, 28.39], [-4.35, 6.35, 27.85], [-14.9, 0.03, 27.58], [-6.62, 2.33, 53.28], [-3.51, 4.26, 51.94], [-6.14, 4.26, 51.57], [-0.09, 4.25, 51.63], [-14.73, 2.32, 51.06], [-2.75, 2.33, 50.07], [-12.32, 4.25, 50.02], [-10.18, 2.32, 49.39], [-5.13, 2.33, 49.08], [-8.37, 4.25, 48.59], [-15.23, 2.32, 48.47], [-2.09, 4.26, 47.84], [-13.36, 4.24, 47.66], [-11.2, 2.32, 47.0], [-4.54, 4.24, 46.98], [-8.94, 4.25, 45.97], [-7.13, 2.33, 45.74], [-1.24, 2.34, 45.44], [-3.88, 2.34, 45.08], [-14.46, 2.32, 44.89], [-1.18, 4.27, 43.59], [-11.76, 4.25, 43.41], [-14.4, 4.25, 43.04], [-8.52, 4.27, 42.75], [-6.7, 2.34, 42.51], [-11.09, 2.36, 41.51], [-4.43, 4.28, 41.48], [-2.28, 2.36, 40.87], [-13.54, 2.33, 40.63], [-0.46, 4.27, 40.06], [-7.25, 2.32, 39.88], [-10.51, 4.26, 39.31], [-5.43, 4.24, 39.07], [-3.28, 2.32, 38.46], [-12.96, 4.24, 38.43], [-1.02, 4.25, 37.43], [-15.55, 2.33, 37.19], [-9.66, 2.34, 36.9], [-12.3, 2.34, 36.53], [-6.53, 2.32, 36.35], [-9.6, 4.27, 35.05], [-3.83, 4.25, 34.86], [-6.47, 4.25, 34.5], [-0.59, 4.27, 34.2], [-15.12, 2.34, 33.97], [-3.17, 2.36, 32.96], [-12.9, 4.26, 33.23], [-10.93, 2.37, 32.38], [-5.57, 2.36, 32.05], [-8.98, 4.28, 31.57], [-15.77, 2.34, 31.35], [-2.45, 4.25, 30.45], [-13.99, 4.27, 30.6], [-11.82, 2.4, 29.91], [-4.94, 4.38, 29.48], [-9.49, 4.23, 28.99], [-7.76, 2.28, 28.62], [-1.71, 2.3, 28.83], [-4.17, 2.25, 27.89], [-15.29, 4.07, 28.18]], "relaxed_positions_A": [[-7.93, 6.0, 7.65], [-6.72, 4.21, 7.2], [-10.88, 3.92, 9.11], [-8.16, 3.85, 9.02], [-9.49, 5.8, 9.2], [-9.53, 2.04, 9.06], [-6.86, 3.8, 10.93], [-8.24, 1.92, 10.98], [-8.12, 5.72, 11.05], [-6.84, 7.7, 11.05], [-10.9, 0.0, 12.93], [-8.17, 0.0, 12.93], [-9.51, 1.89, 12.93], [-9.51, 5.82, 12.93], [-6.84, 0.0, 14.82], [-8.17, 5.78, 14.86], [-8.17, 1.93, 14.86], [-6.84, 3.85, 14.9], [-10.9, 3.85, 16.78], [-8.17, 3.85, 16.78], [-9.51, 5.74, 16.78], [-9.51, 1.97, 16.78], [-6.84, 3.85, 18.67], [-8.17, 1.93, 18.71], [-8.17, 5.78, 18.71], [-6.84, 0.0, 18.75], [-10.9, 0.0, 20.64], [-8.17, 0.0, 20.64], [-9.51, 1.89, 20.64], [-9.51, 5.82, 20.64], [-6.85, 0.02, 22.52], [-8.17, 5.8, 22.57], [-8.25, 1.92, 22.58], [-6.91, 3.86, 22.5], [-10.85, 3.99, 24.6], [-8.12, 3.86, 24.48], [-9.4, 5.82, 24.56], [-9.52, 2.06, 24.53], [-6.61, 4.0, 26.18], [-8.04, 5.76, 26.35], [-2.48, 6.0, 7.65], [-1.28, 4.21, 7.2], [-5.43, 3.92, 9.11], [-2.71, 3.85, 9.02], [-4.05, 5.8, 9.2], [-4.08, 2.04, 9.06], [-1.41, 3.8, 10.93], [-2.8, 1.92, 10.98], [-2.67, 5.72, 11.05], [-1.39, 7.7, 11.05], [-5.45, 0.0, 12.93], [-2.72, 0.0, 12.93], [-4.06, 1.89, 12.93], [-4.06, 5.82, 12.93], [-1.39, 0.0, 14.82], [-2.72, 5.78, 14.86], [-2.72, 1.93, 14.86], [-1.39, 3.85, 14.9], [-5.45, 3.85, 16.78], [-2.72, 3.85, 16.78], [-4.06, 5.74, 16.78], [-4.06, 1.97, 16.78], [-1.39, 3.85, 18.67], [-2.72, 1.93, 18.71], [-2.72, 5.78, 18.71], [-1.39, 0.0, 18.75], [-5.45, 0.0, 20.64], [-2.72, 0.0, 20.64], [-4.06, 1.89, 20.64], [-4.06, 5.82, 20.64], [-1.37, -0.01, 22.51], [-2.63, 5.74, 22.52], [-2.71, 1.91, 22.51], [-1.35, 3.8, 22.56], [-5.4, 3.93, 24.23], [-2.72, 3.78, 24.43], [-3.93, 5.74, 24.43], [-4.11, 1.99, 24.31], [-1.37, 3.82, 26.32], [-2.77, 5.54, 26.5], [-13.37, 6.0, 7.65], [-12.17, 4.21, 7.2], [-16.33, 3.92, 9.11], [-13.6, 3.85, 9.02], [-14.94, 5.8, 9.2], [-14.98, 2.04, 9.06], [-12.31, 3.8, 10.93], [-13.69, 1.92, 10.98], [-13.57, 5.72, 11.05], [-12.29, 7.7, 11.05], [0.0, 0.0, 12.93], [-13.62, 0.0, 12.93], [-14.95, 1.89, 12.93], [-14.95, 5.82, 12.93], [-12.29, 0.0, 14.82], [-13.62, 5.78, 14.86], [-13.62, 1.93, 14.86], [-12.29, 3.85, 14.9], [0.0, 3.85, 16.78], [-13.62, 3.85, 16.78], [-14.95, 5.74, 16.78], [-14.95, 1.97, 16.78], [-12.29, 3.85, 18.67], [-13.62, 1.93, 18.71], [-13.62, 5.78, 18.71], [-12.29, 0.0, 18.75], [0.0, 0.0, 20.64], [-13.62, 0.0, 20.64], [-14.95, 1.89, 20.64], [-14.95, 5.82, 20.64], [-12.29, 0.0, 22.52], [-13.62, 5.75, 22.58], [-13.61, 1.97, 22.58], [-12.26, 3.88, 22.71], [-16.3, 3.77, 24.38], [-13.57, 3.87, 24.62], [-15.0, 5.7, 24.48], [-14.87, 1.98, 24.52], [-12.23, 4.19, 26.48], [-13.87, 5.81, 26.5], [-6.64, 6.2, 53.34], [-3.53, 0.42, 52.01], [-6.15, 0.41, 51.63], [-0.1, 0.41, 51.69], [-14.74, 6.18, 51.13], [-2.76, 6.19, 50.13], [-12.33, 0.41, 50.08], [-10.2, 6.19, 49.45], [-5.14, 6.2, 49.14], [-8.38, 0.41, 48.66], [-15.25, 6.19, 48.53], [-2.1, 0.42, 47.9], [-13.38, 0.4, 47.72], [-11.22, 6.18, 47.06], [-4.56, 0.4, 47.04], [-8.96, 0.41, 46.03], [-7.14, 6.19, 45.8], [-1.25, 6.21, 45.5], [-3.9, 6.21, 45.14], [-14.47, 6.19, 44.96], [-1.2, 0.43, 43.66], [-11.77, 0.41, 43.47], [-14.41, 0.41, 43.11], [-8.53, 0.43, 42.81], [-6.71, 6.21, 42.58], [-11.11, 6.22, 41.57], [-4.45, 0.44, 41.55], [-2.3, 6.22, 40.94], [-13.55, 6.2, 40.69], [-0.48, 0.43, 40.12], [-7.27, 6.19, 39.95], [-10.53, 0.42, 39.37], [-5.45, 0.4, 39.13], [-3.3, 6.18, 38.52], [-12.98, 0.4, 38.5], [-1.03, 0.41, 37.49], [-15.56, 6.19, 37.26], [-9.67, 6.21, 36.96], [-12.32, 6.21, 36.6], [-6.55, 6.19, 36.41], [-9.62, 0.43, 35.11], [-3.85, 0.41, 34.93], [-6.49, 0.41, 34.57], [-0.61, 0.43, 34.27], [-15.13, 6.21, 34.03], [-3.18, 6.22, 33.03], [-12.92, 0.41, 33.08], [-10.82, 6.19, 32.41], [-5.53, 6.14, 32.01], [-9.04, 0.43, 31.56], [-15.85, 6.25, 31.35], [-2.56, 0.41, 30.84], [-13.86, 0.39, 30.55], [-11.84, 6.18, 30.01], [-5.01, 0.49, 29.94], [-9.62, 0.48, 28.99], [-7.8, 6.29, 28.58], [-0.25, 6.22, 28.49], [-4.42, 6.38, 27.89], [-14.72, 0.01, 27.66], [-6.64, 2.34, 53.34], [-3.53, 4.27, 52.01], [-6.15, 4.27, 51.63], [-0.1, 4.26, 51.69], [-14.74, 2.33, 51.13], [-2.76, 2.34, 50.13], [-12.33, 4.26, 50.08], [-10.2, 2.33, 49.45], [-5.14, 2.35, 49.14], [-8.38, 4.26, 48.66], [-15.25, 2.33, 48.53], [-2.1, 4.27, 47.9], [-13.38, 4.25, 47.72], [-11.22, 2.33, 47.06], [-4.56, 4.25, 47.04], [-8.96, 4.26, 46.03], [-7.14, 2.34, 45.8], [-1.25, 2.35, 45.5], [-3.9, 2.35, 45.14], [-14.47, 2.34, 44.96], [-1.2, 4.28, 43.66], [-11.77, 4.27, 43.47], [-14.41, 4.26, 43.11], [-8.53, 4.28, 42.81], [-6.71, 2.35, 42.58], [-11.11, 2.37, 41.57], [-4.45, 4.29, 41.55], [-2.3, 2.37, 40.94], [-13.55, 2.34, 40.69], [-0.48, 4.28, 40.12], [-7.27, 2.33, 39.95], [-10.53, 4.27, 39.37], [-5.45, 4.25, 39.13], [-3.3, 2.33, 38.52], [-12.98, 4.25, 38.5], [-1.03, 4.26, 37.49], [-15.56, 2.34, 37.26], [-9.67, 2.35, 36.96], [-12.32, 2.35, 36.6], [-6.55, 2.34, 36.41], [-9.62, 4.28, 35.11], [-3.85, 4.27, 34.93], [-6.49, 4.26, 34.57], [-0.61, 4.28, 34.27], [-15.13, 2.35, 34.03], [-3.18, 2.37, 33.03], [-12.94, 4.28, 33.28], [-10.92, 2.37, 32.44], [-5.59, 2.37, 32.12], [-8.97, 4.28, 31.55], [-15.79, 2.32, 31.44], [-2.44, 4.28, 30.45], [-14.03, 4.25, 30.71], [-11.86, 2.4, 29.99], [-4.93, 4.37, 29.51], [-9.49, 4.23, 28.97], [-7.77, 2.28, 28.64], [-1.67, 2.38, 28.79], [-4.19, 2.28, 27.94], [-15.34, 4.0, 28.28]], "largest_force_eV_per_A": 0.028}, "notes_on_the_results": {"warnings": ["Cu₃TaS₄'s bare levels, and so the dipole, are those of its partly filled plane, and may be far from a real surface's. So may the line-up, where the crystals hardly bond.", "The joined cell has rearranged, moving an atom of Se in Sb₂Se₃ by 3.5 Å, and another search could end elsewhere."]}, "run_times": ["structure search with the learned potential PET-MAD and D3 (240 atoms): 650 s on 16 vCPUs (AMD EPYC).", "r²SCAN+rVV10 potentials and edges of a bulk crystal in our DFT code, 2 runs (8 to 20 atoms): 9 to 27 s each on 16 vCPUs (AMD EPYC).", "HSE06 band edges of a bulk crystal in our DFT code, 2 runs (8 to 20 atoms): 15 to 43 s each on 16 vCPUs (AMD EPYC).", "r²SCAN+rVV10 relaxation of a slab in our DFT code, 3 runs (120 to 240 atoms): 152 to 1,245 s each on 16 vCPUs (AMD EPYC, Intel Xeon).", "r²SCAN+rVV10 single point of a slab in our DFT code (240 atoms): 424 s on 60 vCPUs (Intel Xeon).", "r²SCAN+rVV10 single point of a slab in our DFT code, 2 runs (120 atoms): 127 to 142 s each on 16 vCPUs (AMD EPYC)."]}